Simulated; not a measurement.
{"formula": "Ti3Ni2Si3", "space_group": "Cmcm", "property": "plasma frequency and Fermi velocity", "method": {"name": "r²SCAN", "program": "The DFT code and BoltzTraP2 26.3.1", "known_error": "In our tests on 28 metals, its plasma frequencies missed the measured ones by 13% in the median and were mostly too high, most of all in the magnets Fe and FeSn, at 1.7 and 2.6 times the measured."}, "notes": ["BoltzTraP2 interpolated the bands from 186 irreducible k-points. The sums over the Fermi surface are at 300 K, without spin–orbit coupling. The plasma frequency is Drude's, unscreened. All electrons are taken to have one mean free path λ, which isn't calculated. Correlations that make electrons heavier are left out."], "values": {"plasma_frequency_eV": 2.86, "rms_fermi_velocity_1e5_m_per_s": 2.83, "resistivity_times_mean_free_path_1e-16_ohm_m2": 17.9, "lowest_plasma_frequency_eV": 2.46, "highest_plasma_frequency_eV": 3.21, "resistivity_times_mean_free_path_along_best_axis_1e-16_ohm_m2": 14.4, "resistivity_times_mean_free_path_along_worst_axis_1e-16_ohm_m2": 22.2}, "structure": {"cell": {"a": 3.698, "b": 9.543, "c": 12.271}, "sites": [["Ti", "4c", 0, 0.138, 0.25], ["Ti", "8f", 0, 0.4307, 0.1182], ["Ni", "8f", 0, 0.2779, 0.5886], ["Si", "4c", 0, 0.8473, 0.25], ["Si", "8f", 0, 0.1089, 0.0429]], "relaxed_in": "r²SCAN", "starting_structure": "a guess, made by putting other elements into another crystal's structure, and relaxing or resizing it with learned potentials"}, "ground_state": {"method": "r²SCAN", "program": "dft", "energy_above_hull_meV_per_atom": 34, "magnetic_order": "none"}, "notes_on_the_results": {"notes": ["The plasma frequency is 3.21 eV along b, 2.86 along c and 2.46 along a, with a root mean square of 2.86. On their own k-mesh, these sums have 0.53 states per eV and atom at the Fermi level.", "The resistivity times λ is 14.4 × 10⁻¹⁶ Ω m² along b, 18.9 along c and 22.2 along a, with a harmonic mean of 17.9."]}, "run_times": {"this_property": ["r²SCAN single point with band energies, 3 runs (16 atoms, 192 k-points): from 17 s (bands at 186 k-points) to 26 s (bands at 320 k-points) on 16 vCPUs (AMD EPYC), summing to 61 s.", "BoltzTraP2, band interpolation and Boltzmann transport, 2 runs (16 atoms, 10 bands): 3 s (96 irreducible k-points) and 4 s (186 irreducible k-points) on 4 vCPUs (AMD EPYC).", "Together these used 17 vCPU-minutes."]}}